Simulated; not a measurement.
{"material": "C2/m NbSb₂(001) on R-3 CaPdF₆(01-12)", "family": "metals on semiconductors and insulators", "design": {"substrate": "CaPdF6", "film": "NbSb2", "fit": 1}, "method": "One abrupt interface between two stoichiometric slabs in vacuum, at 0 K, with the film strained to the substrate. Indices are on the axes of each space group's standard setting. Each crystal was relaxed beforehand in r²SCAN+rVV10 in VASP. The learned potential PET-MAD ranked its faces and endings, and with D3 chose the arrangement, and but for magnetic metals and some other magnets set the film's thinning and inner displacements and each slab's far face, which DFT holds as they are. r²SCAN+rVV10 in our DFT code (PAW, 480 eV, dipole correction) relaxed up to 6 Å on each side of the interface, and the same atoms of each slab alone, for up to three pairs of endings. The values are those of the pair with the highest work of separation less the cost of its two cuts, which is the potential's less what the bare slabs gain in DFT. Band edges are those of the unstrained bulk crystals in HSE06, plus any spin–orbit shift from r²SCAN in VASP, lined up by the atoms' potentials in each slab's middle, and followed to the interface along any field there.", "check_against_measurements": {"summary": "The barriers were compared with published measurements on 249 pairs, whatever face was measured and with a pair's two barriers related by its measured gap, and were 0.45 eV off for electrons and 0.53 for holes (root mean square), with the largest misses on wide gaps. Their differences between two substrates under one metal beat predicting none, though for electrons only narrowly without the gaps of over 5 eV, but those between two metals on one substrate didn't: they were 0.44 eV off against 0.38, though 70% of those measured at 0.2 eV or more had the right sign. The works were compared with those of 62 pairs, mostly from liquid drops on ceramics or glass and then raised by 28% (the median by which the solid metals' calculated surface energies exceed their liquids' measured surface tensions), and were 0.76 J/m² too high on average, most of all on nitrides, SiC and diamond, and their differences were worse than predicting none (1.04 against 0.54 J/m²). The dipole is unchecked. Where two metals' barriers were calculated to differ by 0.65 eV or more, the measured difference was typically a third of that, so a ranking of metals is the calculation's, and may not hold in real contacts. The 25 electron barriers that were calculated at 0.6 eV or less, with 1.5 eV or more for holes, were 0.5 eV too low on average. About a fifth of the library was added after this comparison: most of its magnets, ordered alloys and semimetals, every crystal of over 24 atoms, and those with Pr, Nd or a noble gas. Eleven electron barriers with those metals, seven of them Cr's, were then 0.77 eV off, or 0.43 without Cr on BN, which was 2.2 eV too low. Three more were stopped unfinished.", "properties": {"electron barrier": {"bar": "missed, with an error in a change of substrate of 0.63 eV, against a bar of 0.40 and 1.31 for predicting no change", "least_change_taken_as_resolved": "0.65 eV"}, "hole barrier": {"bar": "missed, with an error in a change of substrate of 0.80 eV, against a bar of 0.40 and 1.71 for predicting no change", "least_change_taken_as_resolved": "0.8 eV"}}, "failed": {"a barrier's change between two metals on one substrate": "an error of 0.44 eV, against a bar of 0.40 and 0.38 for predicting no change", "work of separation": "an error in a change of 1.04 J/m², against a bar of 0.45 and 0.54 for predicting no change"}}, "known_limit": "Against measurements of liquid metals on crystals with a gap, this method's works of separation did worse than predicting no change. They are those of ideal, clean faces, and can be many times the measured ones, above all on diamond, SiC and nitrides. Our DFT code often warns that a k-mesh, which is shifted off Γ, lacks the crystal's symmetry. For 107 bulk crystals with that warning, the HSE06 gaps were within 0.1 eV of VASP's. Its effect on the slabs is untested.", "warnings": ["Nothing tests how far the two crystals would react in time, or whether this interface could be grown. Other faces, endings or oxygen contents can give very different values."], "caution": "Some of these results are doubtful; see the notes after them.", "substrate": {"formula": "CaPdF6", "space_group": "R-3", "lattice_lengths_A": [5.058, 5.058, 14.7], "face": "(01-12)", "cells_in_the_ending": 1, "outer_planes_before_relaxing": "F, F₂ at 1.0 Å, CaPd at 1.7 Å, F₂ at 2.3 Å", "on_the_relaxed_bare_face": "each element's outermost atom lies at a depth of 0.0 Å for F, 1.6 Å for Pd and 1.7 Å for Ca", "hse06_gap_eV": 4.43, "r2scan_rvv10_gap_without_spin_orbit_coupling_eV": 2.65, "spin_orbit_coupling_included": true, "bare_ionisation_energy_eV": 10.47, "bare_electron_affinity_eV": 6.03}, "film": {"formula": "NbSb2", "space_group": "C2/m", "lattice_lengths_A": [10.262, 3.658, 8.371], "face": "(001)", "cells_in_the_ending": 1, "outer_planes_before_relaxing": "Nb, Sb at 0.6 Å, Sb at 2.2 Å, Nb at 2.8 Å", "on_the_relaxed_bare_face": "each element's outermost atom lies at a depth of 0.0 Å for Sb and 0.0 Å for Nb", "note": "The lattice lengths are the unstrained crystal's, and the bare levels the strained film's.", "bare_work_function_eV": 3.66}, "fit": "3 cells of NbSb₂(001) on 2 of CaPdF₆(01-12), with [1-30] along [20-2-1], in 57.7 Å² and 116 atoms; the film is strained by +4.0% and −1.4% in the plane and −0.8% along its normal", "values": {"electron_barrier_eV": 1.42, "hole_barrier_eV": 3.01, "work_of_separation_J_per_m2": 4.36, "shortest_distance_across_A": 1.95, "interface_dipole_eV": -3.79}, "standard_errors": {}, "definitions": {"electron_barrier_eV": "The substrate's conduction edge less the Fermi level.", "hole_barrier_eV": "The Fermi level less the substrate's valence edge.", "work_of_separation_J_per_m2": "The energy to part the interface into two relaxed slabs, with the film still strained.", "shortest_distance_across_A": "The shortest distance between an atom of the substrate and one of the film.", "interface_dipole_eV": "How far joining raises the film's levels against the substrate's, from where a common vacuum level puts them."}, "search": ["the learned potential PET-MAD, with D3's dispersion, relaxed 96 placings of 3 pairs of endings, and has a work of separation of 4.72 J/m² for this one", "CaPdF₆ ends, before relaxing and in one cell of its face, in F, F₂ at 1.0 Å, CaPd at 1.7 Å, F₂ at 2.3 Å", "NbSb₂ ends, before relaxing and in one cell of its face, in Nb, Sb at 0.6 Å, Sb at 2.2 Å, Nb at 2.8 Å"], "other_endings": [], "bonding": "shortest distance across 1.95 Å (Nb–F, the film's atom first); contacts within 1.17 times their covalent radii and 0.7 Å of both atoms' shortest: Nb–F 19.1 per nm² at 1.95–2.16 Å", "structure": {"cell_A": [[5.058, 5.704, 0.0], [-5.058, 5.704, 0.0], [0.0, 0.0, 44.8]], "symbols": "F F F Ca Pd F F F F F F Ca Pd F F F F F F Ca Pd F F F F F F Ca Pd F F F F F F Ca Pd F F F F F F Ca Pd F F F F F F Ca Pd F F F F F F Ca Pd F F F F F F Ca Pd F F F F F F Ca Pd F F F Sb Sb Nb Sb Sb Nb Sb Sb Nb Sb Sb Nb Sb Sb Nb Sb Sb Nb Sb Sb Nb Sb Sb Nb Sb Sb Nb Sb Sb Nb Sb Sb Nb Sb Sb Nb", "substrate_atoms": 80, "positions_from_the_learned_potential_A": [[3.43, 5.68, 6.53], [-4.02, 6.28, 7.55], [1.86, 3.66, 7.52], [0.09, 2.44, 8.29], [2.58, 5.33, 8.16], [-1.78, 6.99, 8.81], [-0.94, 10.07, 8.78], [1.73, 4.96, 9.88], [0.89, 2.14, 10.32], [-1.53, 8.47, 11.32], [-0.69, 5.86, 11.37], [2.53, 4.68, 11.99], [-0.0, 1.83, 11.99], [0.69, 3.51, 12.6], [-3.51, 6.61, 12.65], [-0.86, 7.22, 13.67], [3.38, 4.38, 14.07], [0.99, 4.99, 15.09], [1.84, 2.39, 15.14], [0.0, 1.22, 15.75], [2.53, 4.07, 15.75], [-1.84, 5.75, 16.36], [-0.99, 8.86, 16.41], [1.67, 3.76, 17.44], [-4.2, 6.62, 17.83], [-1.54, 7.23, 18.86], [-0.69, 10.34, 18.9], [2.63, 3.46, 19.29], [0.13, 0.55, 19.56], [0.94, 2.23, 20.25], [1.47, 5.18, 20.3], [-0.73, 5.59, 21.41], [-2.01, 9.05, 21.54], [1.18, 1.58, 23.05], [-3.19, 3.71, 23.82], [0.12, 9.4, 22.21], [-2.34, 6.37, 22.22], [-1.22, 7.46, 23.73], [-0.66, 3.71, 23.96], [-2.41, 5.61, 24.8], [-1.62, 5.68, 6.53], [1.04, 6.28, 7.55], [-3.2, 3.66, 7.52], [0.09, 8.15, 8.29], [-2.48, 5.33, 8.16], [3.28, 6.99, 8.81], [-0.94, 4.36, 8.78], [-3.33, 4.96, 9.88], [0.89, 7.84, 10.32], [-1.53, 2.76, 11.32], [4.37, 5.86, 11.37], [-2.53, 4.68, 11.99], [0.0, 7.53, 11.99], [0.69, 9.21, 12.6], [1.54, 6.61, 12.65], [-0.86, 1.52, 13.67], [-1.67, 4.38, 14.07], [-4.07, 4.99, 15.09], [1.84, 8.1, 15.14], [0.0, 6.92, 15.75], [-2.53, 4.07, 15.75], [3.22, 5.75, 16.36], [-0.99, 3.15, 16.41], [1.67, 9.47, 17.44], [0.86, 6.62, 17.83], [3.51, 7.23, 18.86], [-0.69, 4.64, 18.9], [-2.48, 3.36, 19.36], [-0.01, 6.28, 19.55], [0.64, 8.07, 20.18], [-3.33, 4.93, 21.0], [4.42, 5.83, 21.42], [-1.52, 2.76, 21.39], [1.05, 7.44, 22.64], [2.46, 3.47, 24.76], [0.7, 3.6, 22.1], [2.76, 6.76, 22.12], [2.81, 7.3, 24.71], [4.43, 5.1, 24.0], [2.02, 5.28, 23.36], [-0.68, 9.25, 38.27], [-3.65, 5.44, 37.54], [0.44, 9.25, 35.57], [-1.73, 3.54, 35.04], [-3.97, 5.45, 33.41], [-1.08, 9.23, 32.84], [-1.96, 3.52, 30.89], [0.38, 9.27, 30.34], [4.54, 5.47, 28.36], [-2.64, 5.44, 27.84], [0.23, 9.24, 26.35], [-2.01, 3.6, 25.43], [-0.68, 1.64, 38.27], [1.41, 3.54, 37.54], [0.44, 1.64, 35.57], [-1.73, 7.34, 35.04], [1.09, 3.55, 33.41], [-1.08, 1.63, 32.84], [-1.96, 7.32, 30.89], [0.38, 1.67, 30.34], [-0.51, 3.57, 28.35], [2.41, 3.59, 27.84], [0.23, 1.65, 26.28], [-1.94, 7.41, 25.62], [-0.68, 5.44, 38.27], [1.41, 7.34, 37.54], [0.44, 5.44, 35.57], [3.33, 5.44, 35.04], [1.09, 7.35, 33.41], [-1.08, 5.43, 32.84], [3.1, 5.42, 30.89], [0.38, 5.47, 30.34], [-0.51, 7.35, 28.39], [2.4, 7.36, 27.76], [0.23, 5.49, 26.26], [3.07, 5.36, 25.43]], "relaxed_positions_A": [[3.43, 5.68, 6.53], [-4.02, 6.28, 7.55], [1.86, 3.66, 7.52], [0.09, 2.44, 8.29], [2.58, 5.33, 8.16], [-1.78, 6.99, 8.81], [-0.94, 10.07, 8.78], [1.73, 4.96, 9.88], [0.89, 2.14, 10.32], [-1.53, 8.47, 11.32], [-0.69, 5.86, 11.37], [2.53, 4.68, 11.99], [0.0, 1.83, 11.99], [0.69, 3.51, 12.6], [-3.51, 6.61, 12.65], [-0.86, 7.22, 13.67], [3.38, 4.38, 14.07], [0.99, 4.99, 15.09], [1.84, 2.39, 15.14], [0.0, 1.22, 15.75], [2.53, 4.07, 15.75], [-1.84, 5.75, 16.36], [-0.99, 8.86, 16.41], [1.67, 3.76, 17.44], [-4.2, 6.62, 17.83], [-1.54, 7.23, 18.86], [-0.69, 10.34, 18.9], [2.62, 3.45, 19.34], [0.15, 0.53, 19.59], [0.95, 2.21, 20.28], [1.43, 5.13, 20.41], [-0.7, 5.35, 21.68], [-2.03, 9.0, 21.6], [1.16, 1.46, 23.03], [-3.22, 3.57, 23.88], [0.1, 9.32, 22.21], [-2.32, 6.22, 22.33], [-1.24, 7.32, 23.77], [-0.68, 3.56, 24.02], [-2.53, 5.52, 24.88], [-1.62, 5.68, 6.53], [1.04, 6.28, 7.55], [-3.2, 3.66, 7.52], [0.09, 8.15, 8.29], [-2.48, 5.33, 8.16], [3.28, 6.99, 8.81], [-0.94, 4.36, 8.78], [-3.33, 4.96, 9.88], [0.89, 7.84, 10.32], [-1.53, 2.76, 11.32], [4.37, 5.86, 11.37], [-2.53, 4.68, 11.99], [0.0, 7.53, 11.99], [0.69, 9.21, 12.6], [1.54, 6.61, 12.65], [-0.86, 1.52, 13.67], [-1.67, 4.38, 14.07], [-4.07, 4.99, 15.09], [1.84, 8.1, 15.14], [0.0, 6.92, 15.75], [-2.53, 4.07, 15.75], [3.22, 5.75, 16.36], [-0.99, 3.15, 16.41], [1.67, 9.47, 17.44], [0.86, 6.62, 17.83], [3.51, 7.23, 18.86], [-0.69, 4.64, 18.9], [-2.47, 3.34, 19.39], [-0.03, 6.28, 19.63], [0.61, 8.09, 20.24], [-3.32, 4.93, 21.07], [4.42, 5.77, 21.45], [-1.55, 2.66, 21.42], [1.05, 7.37, 22.64], [2.3, 3.28, 24.75], [0.7, 3.53, 22.15], [2.77, 6.66, 22.16], [2.87, 7.14, 24.88], [4.39, 4.93, 24.0], [2.01, 5.2, 23.46], [-0.75, 9.15, 38.33], [-3.72, 5.35, 37.59], [0.37, 9.15, 35.62], [-1.8, 3.44, 35.09], [-4.05, 5.36, 33.47], [-1.16, 9.14, 32.9], [-2.03, 3.43, 30.95], [0.3, 9.18, 30.4], [4.47, 5.38, 28.42], [-2.7, 5.36, 27.92], [0.18, 9.14, 26.42], [-2.05, 3.52, 25.44], [-0.75, 1.55, 38.33], [1.34, 3.45, 37.59], [0.37, 1.55, 35.62], [-1.8, 7.25, 35.09], [1.01, 3.46, 33.47], [-1.16, 1.54, 32.9], [-2.03, 7.23, 30.95], [0.3, 1.58, 30.4], [-0.57, 3.46, 28.43], [2.34, 3.47, 27.89], [0.26, 1.57, 26.42], [-1.96, 7.32, 25.69], [-0.75, 5.35, 38.33], [1.34, 7.25, 37.59], [0.37, 5.35, 35.62], [3.26, 5.35, 35.09], [1.01, 7.26, 33.47], [-1.16, 5.34, 32.9], [3.03, 5.33, 30.95], [0.3, 5.38, 30.4], [-0.58, 7.26, 28.44], [2.35, 7.26, 27.9], [0.19, 5.38, 26.35], [3.0, 5.12, 25.38]], "largest_force_eV_per_A": 0.098}, "notes_on_the_results": {"warnings": ["NbSb₂ has few states at its Fermi level, which its faces, strain or doping can therefore move, and it's calculated without spin–orbit coupling.", "The joined cell has rearranged, moving an atom of F in CaPdF₆ by 4.2 Å, and another search could end elsewhere.", "The crystals have begun to react or mix, and the values include that. These atoms have lost at least half of their shortest bonds to their own crystal, and are bonded to the other: 6 F of CaPdF₆ (from Pd to Nb)."]}, "run_times": ["structure search with the learned potential PET-MAD and D3 (116 atoms): 411 s on 16 vCPUs (AMD EPYC).", "r²SCAN+rVV10 potentials and edges of a bulk crystal in our DFT code (8 atoms): 11 s on 16 vCPUs (Intel Xeon).", "HSE06 band edges of a bulk crystal in our DFT code (8 atoms): 24 s on 16 vCPUs (AMD EPYC).", "r²SCAN+rVV10 relaxation of a slab in our DFT code, 3 runs (36 to 116 atoms): 27 to 457 s each on 16 vCPUs (AMD EPYC).", "r²SCAN+rVV10 single point of a slab in our DFT code (116 atoms): 737 s on 60 vCPUs (Intel Xeon).", "r²SCAN+rVV10 single point of a slab in our DFT code, 2 runs (36 to 80 atoms): 74 to 236 s each on 16 vCPUs (AMD EPYC)."]}